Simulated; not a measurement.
{"formula": "Mg2Se3O8", "space_group": "C2/c", "property": "dielectric response", "method": {"name": "r²SCAN perturbation theory, at 0 K", "program": "dft", "known_error": "In our tests against measurements, in r²SCAN, electronic permittivities of main-group and closed-shell compounds were typically 4% too high (65 crystals)."}, "notes": ["The indices and the reflectance, at normal incidence, hold well below the gap and above the vibrations, and the polarisability is by Clausius and Mossotti's relation. A single permittivity is a mean over directions, and the single index and the reflectance follow from the mean electronic permittivity. The principal indices are listed lowest first, and the birefringence is their spread.", "Tensors have x along a and y in the plane of a and b, and a Born tensor is that of the atom at its site's listed position, with a row for each direction of the field. An element's sites are numbered in the structure's order.", "The listed frequencies are harmonic, at Γ and transverse, with each degenerate set given once. Stability away from Γ wasn't calculated.", "The remaining notes are on the crystal's structure and ground state.", "The gap in r²SCAN is typically 20 to 30% too narrow, by our tests."], "caution": "Some of these results are doubtful; see the notes after them.", "structure": {"cell": {"a": 12.593, "b": 5.251, "c": 11.558, "beta": 100.65}, "sites": [["Mg", "8f", 0.2355, 0.1637, 0.3567], ["Se", "4e", 0, 0.8831, 0.25], ["Se", "8f", 0.1463, 0.1405, 0.0682], ["O", "8f", 0.0773, 0.0771, 0.344], ["O", "8f", 0.1129, 0.1378, 0.637], ["O", "8f", 0.2035, 0.3171, 0.1875], ["O", "8f", 0.2421, 0.4929, 0.4664]], "relaxed_in": "r²SCAN", "starting_structure": "a guess, made by putting other elements into another crystal's structure, and relaxing or resizing it with learned potentials"}, "values": {"static_permittivity": null, "electronic_permittivity": 3.12, "ionic_permittivity": null, "refractive_index": 1.77, "principal_refractive_indices": [1.655, 1.688, 1.944], "birefringence": 0.289, "reflectance_below_the_gap": 0.077, "electronic_polarisability_Å3_per_formula_unit": 18.6, "static_permittivity_tensor": null, "electronic_permittivity_tensor": [[3.35, 0, -0.46], [0, 2.74, 0], [-0.46, 0, 3.28]], "born_charges_e": [{"site": "Mg", "mean": 2.21, "tensor": [[2.06, 0.41, -0.02], [0.31, 2.34, 0.16], [0.23, -0.35, 2.21]]}, {"site": "Se1", "mean": 3.4, "tensor": [[4.98, 0, -1.51], [0, 1.05, 0], [-1.13, 0, 4.16]]}, {"site": "Se2", "mean": 2.85, "tensor": [[2.69, 1.42, -0.68], [0.6, 2.66, 0.26], [-0.75, -0.33, 3.19]]}, {"site": "O1", "mean": -1.51, "tensor": [[-1.76, -0.52, -0.41], [-0.14, -0.82, -0.02], [-0.51, -0.52, -1.95]]}, {"site": "O2", "mean": -1.93, "tensor": [[-2.32, 1.11, 1.5], [0.05, -1.48, -0.53], [0.94, -0.79, -1.97]]}, {"site": "O3", "mean": -1.56, "tensor": [[-1.06, -0.4, -0.13], [-0.5, -1.66, -0.74], [-0.35, -0.23, -1.97]]}, {"site": "O4", "mean": -1.76, "tensor": [[-2.1, -0.19, 0.49], [-0.1, -1.57, -0.12], [1.02, 0.08, -1.6]]}], "infrared_active_frequencies_cm-1": [28, 87, 101, 138, 139, 164, 170, 183, 187, 205, 228, 248, 266, 288, 318, 319, 322, 335, 360, 377, 403, 422, 423, 440, 495, 497, 524, 524, 596, 649, 717, 749, 784, 802, 824, 867], "permittivity_that_each_adds": null, "other_optical_frequencies_cm-1": [61, 72, 78, 131, 136, 140, 154, 158, 165, 168, 196, 218, 235, 248, 282, 292, 303, 319, 326, 335, 348, 365, 376, 406, 413, 438, 439, 490, 512, 540, 546, 628, 664, 732, 735, 778, 789, 856, 865], "highest_polar_longitudinal_frequency_cm-1": 878}, "ground_state": {"method": "r²SCAN", "program": "dft", "energy_above_hull_meV_per_atom": 21, "magnetic_order": "none"}, "notes_on_the_results": {"notes": ["The static permittivity is too unsure to count as a result. A polar vibration, at 28 cm⁻¹, is too near zero to tell whether the crystal would distort, since for such a vibration a real frequency under 29 cm⁻¹ can't be told from an imaginary one. As calculated, the static permittivity would be 5.25 along b, and from 6.38 to 368 in the plane of a and c, with a mean of 127. The polar vibrations' mean frequency, weighted by what each adds and taken over inverse squares, is only roughly 29 cm⁻¹.", "The lowest optical vibration's kinetic energy is 69% Se and 27% O, and the highest one's 88% O and 11% Se.", "The structure's symmetry forbids piezoelectricity.", "The remaining notes are on the crystal's structure and ground state.", "Learned potentials relaxed some other structures of this formula and put them higher, and DFT didn't calculate them, so one may still be lower."]}, "run_times": {"this_property": ["r²SCAN DFPT Γ-point phonons, permittivity and Born charges with their ground state (26 atoms, 24 k-points, further k-points of its own for the field's response): 37 s on 16 vCPUs (AMD EPYC)."]}}